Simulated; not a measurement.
{"property": "local vibrational modes of a defect", "host": "fluorite CaF₂", "formula": "CaF2", "defect": "O on a site of F paired with an interstitial F", "symbol": "O_F–F_i", "charge": "-1", "space_group_of_the_host": "Fm-3m", "series": ["Local modes of O on a site of F paired with another defect, in fluorite CaF₂", "Local modes of O_F–F_i in fluorite CaF₂, by charge", "Local modes of O_F–F_i(-1) across hosts"], "method": "Every value is calculated by DFT, and not measured, in the plane-wave PAW program VASP 6.6.1, and is in the meta-GGA r²SCAN unless it's under another method's name. The cell has 72 sites, on the lattice of r²SCAN in our DFT code, with one mean-value k-point, a cutoff of 500 eV and the PAW files Ca_sv_GW, F_GW_new and O_GW_new. Its charge has a uniform background, and its forces no correction for that. Each run began with a rough one in PBEsol, from neutral atoms, whose mismatch in charge can set off a BRMIX warning there. The form and spin that it starts from were the lowest at this charge in HSE06, in a search of many sites, shapes and spins in our DFT code, on an earlier build, in which this charge is stable for some Fermi levels. That leaves out states whose carrier spreads into the host's bands. Such a search misses a lower form in about 4% of cases. r²SCAN relaxed that start, and moved each light atom (O#1 and F#2) by ±0.02 Å along three axes. The other force constants began as the perfect supercell's in r²SCAN, with guessed springs for new bonds. Those that a local mode needs were then calculated, by further moves along it, until at least 95% of it lay along calculated moves. That analysis is by our own code. To compare methods, the screened hybrid HSE06 and the GGAs PBEsol and RPBE were each set to relax the defect in that cell, and to move it there along the highest of those modes, up to three (only the highest of a degenerate set), allowing for a small change in their shape. All keep that one lattice. Each method's own would change its values. There is no dispersion term, spin–orbit coupling, temperature or zero-point expansion of the lattice.", "lab_check": "For modes of heavier atoms, r²SCAN passed a check against 45 measured lines in semiconductors, with none in an oxide. It found no mode for one. Its harmonic values of the rest were 2.0% off on average and 9% at worst, and its changes between defects in one host were 8% off, with the right sign in 269 of the 270 that were over 3%. HSE06 was about 2% off, and PBEsol and RPBE 3 to 4% too low. Over both H and heavier atoms, 45 isotope shifts were 4.6% off. Most of the measured lines were read in abstracts, reviews and tables, and no mode in a gap of the host's bands was among them.", "known_error": "In 95 defects in oxides, nitrides and other crystals with wide gaps, a cell of about twice this size changed local modes by 0.5% on average and 2.6% at most, but for one that relaxed otherwise. A 2×2×2 k-mesh changed those of about 120 defects by 0.2% on average and 3% at most. Harder PAW files at 950 eV changed 115 defects' modes by 0.5% on average and 7% at most. Moving every atom changed three defects' by at most 0.2%. A mode near a band's edge can count as local in one cell and not in another, and one can be missed if it's weakly localised, above all in a gap, or if it lies mostly on a displaced neighbour. Under 1,000 cm⁻¹ HSE06's values, which come from its forces, are now and then rough. ", "definitions": "A local mode here lies outside the perfect crystal's phonon bands (over 1% above their top, or in a gap and 2.5% clear of them), and has at least 30% of its kinetic energy on the light atoms and their neighbours. The defect's other atoms may have modes of their own, which are given apart, and only where they were calculated and lie over 2% above the bands. The point group is that of the atoms within about 3 Å of the defect, to 0.05 Å. Modes that it makes degenerate are given as one, at their mean, since the cell's shape and its k-points can split them, and can lower the point group too. Wavenumbers are harmonic unless they're called anharmonic, and are for each element's commonest isotope. Whether a mode shows in infrared absorption or Raman scattering isn't calculated. A light atom's force constants and own wavenumbers are with every other atom held, along its three principal axes, and aren't lines of a spectrum. Its quartiles are those of the wavenumbers among which its kinetic energy along that axis is shared once all atoms move. Inside the host's bands these are rough, since they rest mostly on the perfect crystal's force constants, and are no sharp lines. A small v is a vacancy.", "notes": ["In its shape's description a list of an atom's neighbours stops at twelve, so more can lie within its range of lengths."], "structure_in_r²SCAN": {"shape": "One O lies on a 4-fold site of F, with 4 F at 2.16 to 2.72 Å and 4 Ca at 2.32 Å. One F lies between the sites, with 1 O at 2.16 Å, 4 Ca at 2.46 to 2.78 Å and 7 F at 2.47 to 2.67 Å. Those two atoms are 2.16 Å apart.", "point_group": "C3v", "atoms_Å": {"O#1": "0.000 0.000 0.000", "F#2": "1.246 -1.249 -1.243", "Ca#3": "1.398 -1.398 1.212", "Ca#4": "-1.217 -1.401 -1.391", "Ca#5": "1.401 1.216 -1.392", "Ca#6": "-1.341 1.340 1.336", "F#7": "-0.038 0.042 -2.910", "F#8": "-0.040 -2.916 0.053", "F#9": "2.918 0.042 0.047", "F#10": "2.829 -2.832 0.022", "F#11": "-0.020 -2.835 -2.820", "F#12": "2.834 0.015 -2.825", "F#13": "2.793 -2.793 -2.771", "Ca#14": "1.379 -1.381 -4.020"}, "largest_force_left_eV/Å": 0.008}, "electrons_in_r²SCAN": {"net_spin_μB": 1, "moments_in_the_atoms'_spheres_μB": {"O#1": 0.7, "F#2": 0.17}, "least_gap_within_one_spin_at_the_k_point_eV": 2.45, "energies_of_other_net_spins_above_it_unrelaxed_eV": {"3 μB": 7.8}}, "top_of_the_host's_phonon_bands_in_r²SCAN": "440 cm⁻¹, from the force constants of a perfect cell of 120 sites. Those lack the long-range field of the longest longitudinal optical waves, which may lie higher, or in a gap. Without that field a gap among the optical bands can also close, and a mode in it then isn't listed.", "local_modes": [{"r²SCAN_wavenumber_cm⁻¹": 474, "degeneracy": 1, "lies": "8% above the host's phonon bands", "motion": "It's shared by O#1 and F#2.", "shares_of_its_kinetic_energy": {"O#1": 0.65, "F#2": 0.17, "Ca#6": 0.03}, "moves_for_a_longest_of_1": {"O#1": "-0.58 0.58 0.57", "F#2": "0.27 -0.27 -0.28", "Ca#6": "0.08 -0.08 -0.07", "F#7": "0.01 -0.01 -0.11", "F#8": "-0.02 -0.12 0.02", "F#9": "0.13 0.02 0.02", "F#10": "-0.04 0.04 -0.10", "F#11": "0.10 0.04 0.03", "F#12": "-0.04 -0.10 0.03", "F#13": "-0.05 0.05 0.05"}, "changes_of_bonds_with_those_moves": {"O#1–F#2": 1.47, "O#1–Ca#3": 0.43, "O#1–Ca#6": -1.13, "O#1–Ca#4": 0.42, "O#1–Ca#5": 0.42, "F#2–Ca#3": 0.28, "F#2–F#7": 0.15, "F#2–Ca#4": 0.26, "F#2–F#8": 0.21, "F#2–Ca#5": 0.26, "F#2–F#9": 0.21, "F#2–F#11": -0.3, "F#2–F#10": -0.28, "F#2–F#12": -0.3, "F#2–F#13": -0.56, "F#2–Ca#14": -0.3}, "direction_of_O#1's_move": "0° from a ⟨111⟩ direction", "isotopes_in_r²SCAN": [{"change": "¹⁸O in place of ¹⁶O at O#1", "wavenumber_cm⁻¹": 457, "shift_cm⁻¹": -16.9}, {"change": "⁴⁴Ca in place of ⁴⁰Ca at Ca#6", "wavenumber_cm⁻¹": 473, "shift_cm⁻¹": -0.5}], "by_method_cm⁻¹": {"r²SCAN": 474, "HSE06": 463, "PBEsol": 479, "RPBE": 477}, "methods'_range_as_%_of_their_mean": 3.4}, {"r²SCAN_wavenumber_cm⁻¹": 452, "degeneracy": 2, "split_in_this_cell_into_cm⁻¹": [459, 446], "lies": "3% above the host's phonon bands, but so near them that the longest longitudinal optical waves, which the cell lacks, may reach it", "shares_of_its_kinetic_energy": {"F#8": 0.24, "F#2": 0.15, "F#9": 0.15, "F#7": 0.15, "F#11": 0.03, "F#10": 0.02}, "by_method_cm⁻¹": {"r²SCAN": 459, "HSE06": 459, "PBEsol": 444, "RPBE": 463}, "methods'_range_as_%_of_their_mean": 4.0}, {"r²SCAN_wavenumber_cm⁻¹": 447, "degeneracy": 1, "lies": "2% above the host's phonon bands, but so near them that the longest longitudinal optical waves, which the cell lacks, may reach it", "motion": "It's mostly a motion of other atoms, with under a tenth of its kinetic energy on O#1 and F#2.", "shares_of_its_kinetic_energy": {"F#9": 0.23, "F#7": 0.21, "F#12": 0.06, "F#8": 0.05, "F#11": 0.03, "F#10": 0.03, "F#13": 0.03}, "moves_for_a_longest_of_1": {"O#1": "0.01 -0.13 0.07", "F#2": "-0.17 -0.13 0.18", "Ca#3": "-0.07 0.06 -0.18", "Ca#4": "0.12 0.06 0.04", "Ca#5": "-0.04 -0.11 0.02", "Ca#6": "0.07 -0.07 -0.07", "F#7": "-0.53 0.48 -0.61", "F#8": "-0.24 -0.29 0.27", "F#9": "0.59 0.53 0.61", "F#10": "0.17 -0.23 0.19", "F#11": "-0.13 -0.25 -0.21", "F#12": "0.31 0.19 -0.34", "F#13": "0.15 -0.20 -0.23", "Ca#14": "-0.01 0.05 0.16"}, "changes_of_bonds_with_those_moves": {"O#1–F#2": -0.17, "O#1–Ca#3": -0.29, "O#1–Ca#4": -0.15, "F#2–Ca#3": -0.36, "F#2–F#7": 1.05, "F#2–Ca#4": -0.29, "F#2–F#8": 0.19, "F#2–F#9": 1.08, "F#2–F#11": 0.3, "F#2–F#10": 0.27, "F#2–F#12": 0.78, "F#2–F#13": 0.46}, "by_method_cm⁻¹": {"r²SCAN": 447, "HSE06": 449, "PBEsol": 433, "RPBE": 450}, "methods'_range_as_%_of_their_mean": 3.8}], "light_atoms_in_r²SCAN": [{"atom": "O#1", "neighbours_Å": {"F#2": 2.158, "Ca#3": 2.319, "Ca#6": 2.319, "Ca#4": 2.319, "Ca#5": 2.319}, "principal_axes": [{"axis": "-0.58 0.58 0.58", "force_constant_eV/Å²": 10.4, "own_wavenumber_cm⁻¹": 420, "quartiles_cm⁻¹": [380, 470, 470]}, {"axis": "-0.45 -0.82 0.37", "force_constant_eV/Å²": 5.34, "own_wavenumber_cm⁻¹": 301, "quartiles_cm⁻¹": [220, 320, 340]}, {"axis": "0.68 -0.04 0.73", "force_constant_eV/Å²": 5.29, "own_wavenumber_cm⁻¹": 300, "quartiles_cm⁻¹": [210, 310, 340]}]}, {"atom": "F#2", "neighbours_Å": {"O#1": 2.158, "Ca#3": 2.464, "F#7": 2.469, "Ca#4": 2.472, "F#8": 2.473, "Ca#5": 2.474, "F#9": 2.474, "F#11": 2.571, "F#10": 2.571, "F#12": 2.573, "F#13": 2.667, "Ca#14": 2.783}, "principal_axes": [{"axis": "-0.47 0.31 0.83", "force_constant_eV/Å²": 5.97, "own_wavenumber_cm⁻¹": 292, "quartiles_cm⁻¹": [170, 240, 360]}, {"axis": "-0.49 0.68 -0.54", "force_constant_eV/Å²": 5.9, "own_wavenumber_cm⁻¹": 291, "quartiles_cm⁻¹": [200, 240, 350]}, {"axis": "0.73 0.66 0.17", "force_constant_eV/Å²": 5.81, "own_wavenumber_cm⁻¹": 288, "quartiles_cm⁻¹": [210, 240, 340]}]}], "bonds_by_method_Å": {"O#1–F#2": {"r²SCAN": 2.158, "HSE06": 2.162, "PBEsol": 2.096, "RPBE": 2.148}}, "host_crystal": {"primitive_cell_Å": ["2.7193 -2.7193 0.0000", "-2.7193 0.0000 -2.7193", "2.7193 2.7193 0.0000"], "supercell_matrices": {"72 sites": [[-2, -3, 0], [-2, -3, -3], [2, -1, 1]]}}, "run_times": ["r²SCAN relaxation, force constants and local modes, in VASP, in the small cell (73 atoms): 9,180 s on 16 vCPUs (Intel Xeon).", "HSE06 relaxation and displacements, in VASP, in the small cell (73 atoms): 5,819 s on 32 vCPUs (AMD EPYC).", "PBEsol relaxation and displacements, in VASP, in the small cell (73 atoms): 1,243 s on 16 vCPUs (AMD EPYC).", "RPBE relaxation and displacements, in VASP, in the small cell (73 atoms): 1,574 s on 16 vCPUs (AMD EPYC).", "r²SCAN single point at another spin, in VASP, in the small cell (73 atoms): 325 s on 16 vCPUs (Intel Xeon)."]}